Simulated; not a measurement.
{"formula": "FrHg3F7", "space_group": "C2/m", "property": "orbital make-up of the electronic states", "method": {"name": "r²SCAN, with Löwdin's projections of the states", "program": "our DFT code", "known_error": "In our tests on 61 crystals, our DFT code and VASP agreed within 0.05 eV on a centre and 1 point on a share nine times in ten, but another choice of orbitals often changes a share by 10 to 60% of itself, and typically moves a centre by 0.1 eV, or by 0.3 for an early metal's d and 0.7 for a metal's p."}, "notes": ["Our DFT code projects the states on free atoms' orbitals, made orthogonal by Löwdin's method, and our own script averages over energy, so counts and shares are approximate.", "A shell's centre is the mean energy of the middle 80% of its filled states, over all its element's atoms, and its marks are the means around their 10% and 90% points. Its count includes its share of the bonds, so a formally empty shell has one too.", "What a shell has below the lowest energy that is counted, as in the 2s bands of N, O and F, is left out, so its count can be short.", "Energies are from the valence-band top, and states are counted down to −12 eV, or −17 for Hg 5d. A shell may have gaps between its marks, so its centre is a mean and needn't be a level. Weight in a distant band can pull a mark far out, and the centre too.", "The shares of the highest filled and the lowest empty state are means over any states that are degenerate with them. Those within 0.3 eV can differ, since a flatter band nearby can outweigh that state.", "These states are calculated without spin–orbit coupling, which would split Hg 5d.", "The remaining notes are on the crystal's structure and ground state.", "Nearly all the compounds of Fr from which the hull is built are copies of like elements' compounds, so a missing competing phase is likelier than usual.", "The gap of a halide in r²SCAN is typically 25 to 35% too narrow, by our tests.", "With spin–orbit coupling a gap in r²SCAN is usually too narrow, so it needn't be nearer the real one than the gap without."], "caution": "Some of these results are doubtful; see the notes after them.", "values": {"filled_shells": {"Hg 5d": {"electrons_per_atom": 9.9, "centre_eV": -3.94, "lower_mark_eV": -5.2, "upper_mark_eV": -1.3}, "F 2p": {"electrons_per_atom": 5.7, "centre_eV": -2.25, "lower_mark_eV": -4.9, "upper_mark_eV": -0.7}}, "shares_within_0.3_eV_of_the_valence_band_top_percent": {"F 2p": 66, "Hg 5d": 32, "the rest": 1}, "shares_within_0.3_eV_of_the_conduction_band_bottom_percent": {"F 2p": 16, "Hg 5d": 3, "the rest": 81}, "shares_of_the_highest_filled_state_percent": {"F 2p": 65, "Hg 5d": 34, "the rest": 1}, "shares_of_the_lowest_empty_state_percent": {"F 2p": 14, "Hg 5d": 4, "the rest": 82}}, "structure": {"cell": {"a": 7.452, "b": 8.507, "c": 6.143, "beta": 106.3}, "sites": [["Fr", "2a", 0, 0, 0], ["Hg", "2b", 0, 0.5, 0], ["Hg", "4h", 0, 0.265, 0.5], ["F", "2c", 0, 0, 0.5], ["F", "4i", 0.3856, 0, 0.2865], ["F", "8j", 0.1791, 0.2995, 0.2521]], "relaxed_in": "r²SCAN", "starting_structure": "a guess, made by putting other elements into another crystal's structure, with its cell estimated from like compounds, by learned potentials and a fit to DFT's volumes"}, "ground_state": {"method": "r²SCAN", "program": "our DFT code", "energy_above_hull_meV_per_atom": 61, "magnetic_order": "none"}, "notes_on_the_results": {"notes": ["The rest of the states lies in shells that aren't named, such as most elements' outer s, or in no orbital, as between the atoms. At the conduction-band bottom it is so large that the named shells are a poor description. Most metals' empty p shells aren't projected on, so their neighbours' counts and shares take in part of that weight."]}, "run_times": {"this_property": ["Our DFT code, r²SCAN single point with density of states (11 atoms, 5×5×5 k-mesh, 10×10×10 k-mesh for the density of states): 22 s on 16 vCPUs (Intel Xeon)."]}}